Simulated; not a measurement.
{"subject": "Diffusion of the Cu vacancy along the Σ5 (310)[001] symmetric tilt boundary of CuAl2 (θ phase)", "series": ["Vacancies, alone or with a guest, diffusing along the Σ5 (310)[001] symmetric tilt boundary of CuAl2 (θ phase), in which the moving element changes", "Diffusion of the Cu vacancy along grain boundaries of CuAl2 (θ phase), in which the boundary changes"], "method": "Plane-wave PAW r²SCAN, at a cutoff of 450 eV, with no spin–orbit coupling, zero-point energy, tunnelling or entropy. The periodic cell has 168 sites and one defect, 9.6 Å from its images. Its size is fixed, as are the atoms at its second boundary, 13.4 Å away. The perfect crystal's cell has 96 sites, and meshes that are about as dense. A learned potential proposed the defect's forms and the hops between them, some of several atoms at once, within about 4.5 Å of the boundary. An optimiser of ours then relaxed on r²SCAN's forces the forms that might be lowest, and the forms and saddles of the lowest routes, aiming at 0.03 eV/Å, on 4 k-points and with a Gaussian smearing of 0.25 eV. Those runs had no spin. Hops in which atoms pass from site to site in a ring round the cell, or that take an antisite about half its width from the rest of the defect, were left out. Each relaxed hop was traced from end to end, in steps that move no atom by more than about 1 Å, so a short one may have no points but its ends and its top. No frequencies were calculated. Each energy is a single point on 23 k-points, with a search for lower electronic states, extrapolated from a smearing of 0.15 eV. There the program solves a few k-points and interpolates to the rest, and the search's trials take a coarser mesh. The other methods are such single points on r²SCAN's deciding structures, on 23 k-points, scaled to their own volume of CuAl2: PBEsol (360 eV, lengths × 1.0011) and RPBE (360 eV, lengths × 1.0199). Lengths, charges and moments are r²SCAN's. A route is a chain of hops that carries the defect on without end, at least partly along the named direction, and its migration barrier is its highest point over that defect's lowest form. Either element could hop into the vacancy, making antisites near it (up to three in the search's starts), so the defect is any such group that lacks one Cu atom, and it travels whole. Routes that need a second vacancy are left out. The clean boundary has the crystal's composition, and a strongly bound defect may mean that a real one doesn't. Each migration barrier counts from the lowest state in its own cell, so where the boundary binds the mover it can have a higher one than the crystal and still carry more.", "known_errors": "In random cases without a gap, a second search, twice as hard and on another potential, changed the easiest direction's value by 0.03 eV on average (2% of the mean value), and by over 0.1 eV in 4 of 32, and the other direction's by 0.02 eV on average (1% of the mean value), and by over 0.1 eV in 3 of 32. In tests, mostly of metals' grain boundaries, a new search in a cell of about twice the area changed the easiest direction's value by 0.15 eV on average (8% of the mean value), and by over 0.1 eV in 7 of 12, and the other direction's by 0.13 eV on average (6% of the mean value), and by over 0.1 eV in 3 of 11. One ordered boundary or interface at 0 K isn't a real one, which is more disordered and has many routes. ", "lab_check": "Too few measurements could be compared to pass or fail our migration barriers in conducting compounds. The mean error of r²SCAN was 1.56 eV for 3 loosely measured activation energies of guests in films of TiN (205% of their size, with all of ours too high). Such measurements disagree widely, and a film may have open gaps between its grains.", "clean_boundary": {"method": "r²SCAN", "crystal": "θ phase", "sigma": 5, "disorientation_deg": 36.87, "energy_J_m2": 0.273, "excess_volume_A": 0.07, "work_of_separation_J_m2": 2.49, "roomiest_hole_radius_A": 1.96, "roomiest_hole_radius_in_the_bulk_A": 1.85, "repeat_in_coincidence_cells": 1, "found_by": "A search of 829 trials on interatomic potentials, ranked by the learned PET-MAD, varied the grains' slide, the boundary's number of atoms and its repeat, at the crystal's composition. r²SCAN relaxed the lowest candidates, and this is the lowest of those that ended soundly, or the simplest that ties with it."}, "in_the_perfect_crystal": [{"defect": "the Cu vacancy", "searched": {"PET-MAD": {"starts": 156, "forms": 106, "paths": 34}, "r²SCAN": {"forms": 8, "paths": 1}}, "forms": [{"form": "A", "emptiest_Cu_site_before_it_was_emptied": {"neighbours_A": {"Cu": [2.4, 2.4], "Al": [2.56, 2.56, 2.56, 2.56, 2.56, 2.56, 2.56, 2.56]}, "next_atom_beyond_those_A": 4.24, "Voronoi_volume_A3": 12.1}, "nearest_atom_to_that_site_now_A": 2.33, "over_the_lowest_form_eV": {"r²SCAN": 0.0}}, {"form": "B", "antisites": ["Al on Cu, 2.6 Å from the empty site"], "element_of_the_empty_site": "Al", "emptiest_Al_site_before_it_was_emptied": {"neighbours_A": {"Cu": [2.56, 2.56, 2.56, 2.56], "Al": [2.7, 2.85, 2.85, 3.07, 3.07, 3.07, 3.07, 3.19, 3.19, 3.19, 3.19]}, "next_atom_beyond_those_A": 4.24, "Voronoi_volume_A3": 15.6}, "nearest_atom_to_that_site_now_A": 2.33, "over_the_lowest_form_eV": {"r²SCAN": 0.74}}, {"form": "C", "antisites": ["Al on Cu, 4.2 Å from the empty site"], "element_of_the_empty_site": "Al", "emptiest_Al_site_before_it_was_emptied": {"neighbours_A": {"Cu": [2.56, 2.56, 2.56, 2.56], "Al": [2.7, 2.85, 2.85, 3.07, 3.07, 3.07, 3.07, 3.19, 3.19, 3.19, 3.19]}, "next_atom_beyond_those_A": 4.24, "Voronoi_volume_A3": 15.6}, "nearest_atom_to_that_site_now_A": 2.5, "over_the_lowest_form_eV": {"r²SCAN": 1.03}}, {"form": "D", "antisites": ["Al on Cu, 2.6 Å from the empty site", "Al on Cu, 2.6 Å from the empty site", "Cu on Al, 2.9 Å from the empty site"], "element_of_the_empty_site": "Al", "emptiest_Al_site_before_it_was_emptied": {"neighbours_A": {"Cu": [2.56, 2.56, 2.56, 2.56], "Al": [2.7, 2.85, 2.85, 3.07, 3.07, 3.07, 3.07, 3.19, 3.19, 3.19, 3.19]}, "next_atom_beyond_those_A": 4.24, "Voronoi_volume_A3": 15.6}, "nearest_atom_to_that_site_now_A": 2.0, "over_the_lowest_form_eV": {"r²SCAN": 1.03}}, {"form": "E", "antisites": ["Al on Cu, 4.2 Å from the empty site", "Cu on Al, 2.6 Å from the empty site"], "element_of_the_empty_site": "Cu", "emptiest_Cu_site_before_it_was_emptied": {"neighbours_A": {"Cu": [2.4, 2.4], "Al": [2.56, 2.56, 2.56, 2.56, 2.56, 2.56, 2.56, 2.56]}, "next_atom_beyond_those_A": 4.24, "Voronoi_volume_A3": 12.1}, "nearest_atom_to_that_site_now_A": 2.33, "over_the_lowest_form_eV": {"r²SCAN": 1.11}}, {"form": "F", "antisites": ["Al on Cu, 4.2 Å from the empty site", "Cu on Al, 4.2 Å from the empty site"], "element_of_the_empty_site": "Cu", "emptiest_Cu_site_before_it_was_emptied": {"neighbours_A": {"Cu": [2.4, 2.4], "Al": [2.56, 2.56, 2.56, 2.56, 2.56, 2.56, 2.56, 2.56]}, "next_atom_beyond_those_A": 4.24, "Voronoi_volume_A3": 12.1}, "nearest_atom_to_that_site_now_A": 2.33, "over_the_lowest_form_eV": {"r²SCAN": 1.13}}], "main_hops": [{"hop": 1, "between_forms": ["A", "A"], "atoms_that_move_A": [["Cu", 2.26]], "Cu_at_the_top": {"neighbours_A": {"Al": [2.42, 2.42, 2.42, 2.42]}, "next_atom_beyond_those_A": 3.14, "Voronoi_volume_A3": 15.7, "Bader_charge_e": -1.63}, "top_over_its_two_ends_eV": {"r²SCAN": [0.84, 0.84]}, "top_over_the_lowest_form_eV": {"r²SCAN": 0.84}}], "lowest_route_in_any_direction": {"hops_in_a_repeat": 2, "repeat_A": 4.8, "highest_hop": 1, "migration_barrier_eV": {"r²SCAN": 0.84, "PBEsol": 0.78, "RPBE": 0.66}}}], "at_the_boundary": [{"defect": "the Cu vacancy", "searched": {"PET-MAD": {"starts": 794, "forms": 288, "paths": 853}, "r²SCAN": {"forms": 18, "paths": 14, "further_tops_looked_at": 24}}, "forms": [{"form": "A", "emptiest_Cu_site_before_it_was_emptied": {"height_A": 1.99, "neighbours_A": {"Cu": [2.35, 2.45], "Al": [2.38, 2.52, 2.53, 2.54, 2.54, 2.56, 2.67, 2.83]}, "next_atom_beyond_those_A": 3.97, "Voronoi_volume_A3": 12.3}, "nearest_atom_to_that_site_now_A": 2.08, "over_the_lowest_form_eV": {"r²SCAN": 0.0}}, {"form": "B", "emptiest_Cu_site_before_it_was_emptied": {"height_A": 1.99, "neighbours_A": {"Cu": [2.35, 2.45], "Al": [2.38, 2.52, 2.53, 2.54, 2.54, 2.56, 2.67, 2.83]}, "next_atom_beyond_those_A": 3.97, "Voronoi_volume_A3": 12.3}, "nearest_atom_to_that_site_now_A": 2.05, "over_the_lowest_form_eV": {"r²SCAN": 0.01}}, {"form": "C", "antisites": ["Al on Cu, 2.4 Å from the empty site"], "element_of_the_empty_site": "Al", "emptiest_Al_site_before_it_was_emptied": {"height_A": 0.0, "neighbours_A": {"Cu": [2.38, 2.38, 2.38, 2.38]}, "next_atom_beyond_those_A": 2.66, "Voronoi_volume_A3": 13.7}, "nearest_atom_to_that_site_now_A": 1.99, "over_the_lowest_form_eV": {"r²SCAN": 0.05}}, {"form": "D", "antisites": ["Al on Cu, 2.4 Å from the empty site"], "element_of_the_empty_site": "Al", "emptiest_Al_site_before_it_was_emptied": {"height_A": 0.0, "neighbours_A": {"Cu": [2.38, 2.38, 2.38, 2.38]}, "next_atom_beyond_those_A": 2.66, "Voronoi_volume_A3": 13.7}, "nearest_atom_to_that_site_now_A": 1.94, "over_the_lowest_form_eV": {"r²SCAN": 0.05}}, {"form": "E", "emptiest_Cu_site_before_it_was_emptied": {"height_A": 3.79, "neighbours_A": {"Cu": [2.39, 2.41], "Al": [2.52, 2.55, 2.56, 2.56, 2.56, 2.57, 2.57, 2.58]}, "next_atom_beyond_those_A": 3.99, "Voronoi_volume_A3": 12.2}, "nearest_atom_to_that_site_now_A": 2.3, "over_the_lowest_form_eV": {"r²SCAN": 0.2}}, {"form": "F", "antisites": ["Al on Cu, 2.3 Å from the empty site"], "atoms_between_sites": ["Cu"], "element_of_the_empty_site": "Cu", "emptiest_Cu_site_before_it_was_emptied": {"height_A": 1.99, "neighbours_A": {"Cu": [2.35, 2.45], "Al": [2.38, 2.52, 2.53, 2.54, 2.54, 2.56, 2.67, 2.83]}, "next_atom_beyond_those_A": 3.97, "Voronoi_volume_A3": 12.3}, "nearest_atom_to_that_site_now_A": 2.01, "over_the_lowest_form_eV": {"r²SCAN": 0.21}}, {"form": "G", "antisites": ["Al on Cu, 2.3 Å from the empty site"], "atoms_between_sites": ["Cu"], "element_of_the_empty_site": "Cu", "emptiest_Cu_site_before_it_was_emptied": {"height_A": 1.99, "neighbours_A": {"Cu": [2.35, 2.45], "Al": [2.38, 2.52, 2.53, 2.54, 2.54, 2.56, 2.67, 2.83]}, "next_atom_beyond_those_A": 3.97, "Voronoi_volume_A3": 12.3}, "nearest_atom_to_that_site_now_A": 2.03, "over_the_lowest_form_eV": {"r²SCAN": 0.22}}, {"form": "H", "emptiest_Cu_site_before_it_was_emptied": {"height_A": 0.0, "neighbours_A": {"Cu": [2.39, 2.41], "Al": [2.53, 2.53, 2.54, 2.57, 2.57, 2.6, 2.6, 2.63]}, "next_atom_beyond_those_A": 4.19, "Voronoi_volume_A3": 12.3}, "nearest_atom_to_that_site_now_A": 2.31, "over_the_lowest_form_eV": {"r²SCAN": 0.25}}, {"form": "I", "emptiest_Cu_site_before_it_was_emptied": {"height_A": 0.0, "neighbours_A": {"Cu": [2.39, 2.41], "Al": [2.53, 2.53, 2.54, 2.57, 2.57, 2.6, 2.6, 2.63]}, "next_atom_beyond_those_A": 4.19, "Voronoi_volume_A3": 12.3}, "nearest_atom_to_that_site_now_A": 2.27, "over_the_lowest_form_eV": {"r²SCAN": 0.26}}, {"form": "J", "antisites": ["Al on Cu, 2.8 Å from the empty site", "Al on Cu, 2.8 Å from the empty site"], "atoms_between_sites": ["Cu"], "element_of_the_empty_site": "Al", "emptiest_Al_site_before_it_was_emptied": {"height_A": 0.0, "neighbours_A": {"Al": [2.66, 2.66, 2.85, 2.85, 2.99, 3.07, 3.07], "Cu": [2.83, 2.83, 2.83, 2.83]}, "next_atom_beyond_those_A": 3.35, "Voronoi_volume_A3": 17.2}, "nearest_atom_to_that_site_now_A": 2.15, "over_the_lowest_form_eV": {"r²SCAN": 0.32}}, {"form": "K", "antisites": ["Al on Cu, 4.6 Å from the empty site"], "atoms_between_sites": ["Cu"], "element_of_the_empty_site": "Cu", "emptiest_Cu_site_before_it_was_emptied": {"height_A": 1.99, "neighbours_A": {"Cu": [2.35, 2.45], "Al": [2.38, 2.52, 2.53, 2.54, 2.54, 2.56, 2.67, 2.83]}, "next_atom_beyond_those_A": 3.97, "Voronoi_volume_A3": 12.3}, "nearest_atom_to_that_site_now_A": 2.08, "over_the_lowest_form_eV": {"r²SCAN": 0.4}}, {"form": "L", "antisites": ["Al on Cu, 2.4 Å from the empty site", "Al on Cu, 2.4 Å from the empty site"], "atoms_between_sites": ["Cu"], "element_of_the_empty_site": "Al", "emptiest_Al_site_before_it_was_emptied": {"height_A": 0.0, "neighbours_A": {"Cu": [2.38, 2.38, 2.38, 2.38]}, "next_atom_beyond_those_A": 2.66, "Voronoi_volume_A3": 13.7}, "nearest_atom_to_that_site_now_A": 1.94, "over_the_lowest_form_eV": {"r²SCAN": 0.41}}, {"form": "M", "antisites": ["Al on Cu, 4.0 Å from the empty site"], "atoms_between_sites": ["Cu"], "element_of_the_empty_site": "Cu", "emptiest_Cu_site_before_it_was_emptied": {"height_A": 1.99, "neighbours_A": {"Cu": [2.35, 2.45], "Al": [2.38, 2.52, 2.53, 2.54, 2.54, 2.56, 2.67, 2.83]}, "next_atom_beyond_those_A": 3.97, "Voronoi_volume_A3": 12.3}, "nearest_atom_to_that_site_now_A": 2.23, "over_the_lowest_form_eV": {"r²SCAN": 0.59}}, {"form": "N", "antisites": ["Al on Cu, 4.7 Å from the empty site"], "atoms_between_sites": ["Cu"], "element_of_the_empty_site": "Cu", "emptiest_Cu_site_before_it_was_emptied": {"height_A": 1.99, "neighbours_A": {"Cu": [2.35, 2.45], "Al": [2.38, 2.52, 2.53, 2.54, 2.54, 2.56, 2.67, 2.83]}, "next_atom_beyond_those_A": 3.97, "Voronoi_volume_A3": 12.3}, "nearest_atom_to_that_site_now_A": 2.2, "over_the_lowest_form_eV": {"r²SCAN": 0.63}}, {"form": "O", "antisites": ["Al on Cu, 4.3 Å from the empty site", "Al on Cu, 4.3 Å from the empty site"], "atoms_between_sites": ["Cu"], "element_of_the_empty_site": "Al", "emptiest_Al_site_before_it_was_emptied": {"height_A": 0.0, "neighbours_A": {"Cu": [2.54, 2.54], "Al": [2.64, 2.64, 2.88, 2.88, 2.88, 2.88, 2.95, 2.95, 3.07, 3.07, 3.07]}, "next_atom_beyond_those_A": 3.99, "Voronoi_volume_A3": 15.5}, "nearest_atom_to_that_site_now_A": 2.26, "over_the_lowest_form_eV": {"r²SCAN": 0.65}}, {"form": "P", "emptiest_Cu_site_before_it_was_emptied": {"height_A": 3.79, "neighbours_A": {"Cu": [2.39, 2.41], "Al": [2.52, 2.55, 2.56, 2.56, 2.56, 2.57, 2.57, 2.58]}, "next_atom_beyond_those_A": 3.99, "Voronoi_volume_A3": 12.2}, "nearest_atom_to_that_site_now_A": 2.24, "host_atoms_well_off_their_sites": 1, "over_the_lowest_form_eV": {"r²SCAN": 0.68}}, {"form": "Q", "emptiest_Cu_site_before_it_was_emptied": {"height_A": 0.0, "neighbours_A": {"Cu": [2.39, 2.41], "Al": [2.53, 2.53, 2.54, 2.57, 2.57, 2.6, 2.6, 2.63]}, "next_atom_beyond_those_A": 4.19, "Voronoi_volume_A3": 12.3}, "nearest_atom_to_that_site_now_A": 2.27, "host_atoms_well_off_their_sites": 1, "over_the_lowest_form_eV": {"r²SCAN": 1.19}}, {"form": "R", "emptiest_Cu_site_before_it_was_emptied": {"height_A": 3.79, "neighbours_A": {"Cu": [2.39, 2.41], "Al": [2.52, 2.55, 2.56, 2.56, 2.56, 2.57, 2.57, 2.58]}, "next_atom_beyond_those_A": 3.99, "Voronoi_volume_A3": 12.2}, "nearest_atom_to_that_site_now_A": 2.23, "host_atoms_well_off_their_sites": 2, "over_the_lowest_form_eV": {"r²SCAN": 1.28}}], "main_hops": [{"hop": 1, "between_forms": ["M", "D"], "atoms_that_move_A": [["Cu", 2.52]], "Cu_at_the_top": {"height_A": 0.65, "neighbours_A": {"Cu": [2.33], "Al": [2.44, 2.44, 2.52, 2.55, 2.63]}, "next_atom_beyond_those_A": 2.98, "Voronoi_volume_A3": 15.3}, "top_over_its_two_ends_eV": {"r²SCAN": [0.19, 0.73]}, "top_over_the_lowest_form_eV": {"r²SCAN": 0.78}}, {"hop": 2, "between_forms": ["J", "M"], "atoms_that_move_A": [["Al", 2.13]], "Al_at_the_top": {"height_A": 1.03, "neighbours_A": {"Cu": [2.32, 2.32]}, "next_atom_beyond_those_A": 2.63, "Voronoi_volume_A3": 17.7, "Bader_charge_e": 1.1}, "top_over_its_two_ends_eV": {"r²SCAN": [0.54, 0.27]}, "top_over_the_lowest_form_eV": {"r²SCAN": 0.86}}, {"hop": 3, "between_forms": ["C", "O"], "atoms_that_move_A": [["Cu", 2.57], ["Al", 2.49], ["Al", 2.47]], "Cu_at_the_top": {"height_A": 0.05, "neighbours_A": {"Al": [2.35, 2.39, 2.4, 2.46, 2.47, 2.5], "Cu": [2.53, 2.53]}, "next_atom_beyond_those_A": 3.5, "Voronoi_volume_A3": 13.2}, "top_over_its_two_ends_eV": {"r²SCAN": [1.01, 0.41]}, "top_over_the_lowest_form_eV": {"r²SCAN": 1.06}}, {"hop": 4, "between_forms": ["N", "O"], "atoms_that_move_A": [["Al", 2.46], ["Al", 2.44]], "Al_at_the_top": {"height_A": 2.05, "neighbours_A": {"Cu": [2.35, 2.43, 2.58], "Al": [2.53, 2.76, 2.77]}, "next_atom_beyond_those_A": 3.09, "Voronoi_volume_A3": 17.0}, "top_over_its_two_ends_eV": {"r²SCAN": [0.45, 0.42]}, "top_over_the_lowest_form_eV": {"r²SCAN": 1.08}}, {"hop": 5, "between_forms": ["Q", "I"], "atoms_that_move_A": [["Cu", 2.27], ["Al", 0.98], ["Al", 0.91]], "Cu_at_the_top": {"height_A": 1.74, "neighbours_A": {"Al": [2.28, 2.31, 2.36, 2.52, 2.59], "Cu": [2.44]}, "next_atom_beyond_those_A": 3.04, "Voronoi_volume_A3": 14.2, "Bader_charge_e": -1.99}, "top_over_its_two_ends_eV": {"r²SCAN": [0.27, 1.2]}, "top_over_the_lowest_form_eV": {"r²SCAN": 1.46}}, {"hop": 6, "between_forms": ["R", "E"], "atoms_that_move_A": [["Cu", 2.23], ["Al", 1.7], ["Al", 1.16]], "Cu_at_the_top": {"height_A": 1.01, "neighbours_A": {"Cu": [2.37, 3.06], "Al": [2.41, 2.45, 2.45, 2.49, 2.74, 3.04, 3.08]}, "next_atom_beyond_those_A": 3.44, "Voronoi_volume_A3": 15.1}, "top_over_its_two_ends_eV": {"r²SCAN": [0.5, 1.57]}, "top_over_the_lowest_form_eV": {"r²SCAN": 1.77}}, {"hop": 7, "between_forms": ["A", "P"], "atoms_that_move_A": [["Cu", 2.99]], "Cu_at_the_top": {"height_A": 2.37, "neighbours_A": {"Al": [2.22, 2.25, 2.33, 2.61, 2.77], "Cu": [2.49]}, "next_atom_beyond_those_A": 2.91, "Voronoi_volume_A3": 14.6}, "top_over_its_two_ends_eV": {"r²SCAN": [1.96, 1.28]}, "top_over_the_lowest_form_eV": {"r²SCAN": 1.96}}, {"hop": 8, "between_forms": ["H", "R"], "atoms_that_move_A": [["Cu", 2.58], ["Al", 1.78], ["Al", 1.15]], "Cu_at_the_top": {"height_A": 2.48, "neighbours_A": {"Al": [2.37, 2.43, 2.53, 2.58, 2.66], "Cu": [2.42]}, "next_atom_beyond_those_A": 3.06, "Voronoi_volume_A3": 15.9}, "top_over_its_two_ends_eV": {"r²SCAN": [1.73, 0.7]}, "top_over_the_lowest_form_eV": {"r²SCAN": 1.98}}], "lowest_route_along_[001]": {"hops_in_a_repeat": 9, "repeat_A": {"[001]": 4.8, "[1-30]": 0.0}, "highest_hop": 4, "migration_barrier_eV": {"r²SCAN": 1.08, "PBEsol": 1.12, "RPBE": 0.92}}, "lowest_route_along_[1-30]": {"hops_in_a_repeat": 7, "repeat_A": {"[001]": 2.4, "[1-30]": 9.49}, "highest_hop": 8, "migration_barrier_eV": {"r²SCAN": 1.98, "PBEsol": 2.06, "RPBE": 1.7}}}], "result": {"in the perfect crystal": {"migration_barrier_eV": {"r²SCAN": 0.84, "PBEsol": 0.78, "RPBE": 0.66}}, "along [001]": {"migration_barrier_eV": {"r²SCAN": 1.08, "PBEsol": 1.12, "RPBE": 0.92}}, "along [1-30]": {"migration_barrier_eV": {"r²SCAN": 1.98, "PBEsol": 2.06, "RPBE": 1.7}}, "segregation_energy_eV_negative_if_bound": {"r²SCAN": -0.25, "PBEsol": -0.26, "RPBE": -0.25}, "easiest_top_over_the_lowest_state_in_the_perfect_crystal_eV": {"r²SCAN": 0.83, "PBEsol": 0.86, "RPBE": 0.67}, "easiest_direction_less_the_perfect_crystal_eV": {"r²SCAN": 0.24, "PBEsol": 0.34, "RPBE": 0.26}, "agreement": "The methods agree on the sign. In r²SCAN, PBEsol and RPBE the migration barrier is higher along the boundary. They span 0.10 eV, or 29% of the largest.", "with_the_segregation_energy_counted": {"about": "That difference plus the segregation energy is the change in the activation energy of the flux that this defect carries, while it's dilute and in equilibrium with the perfect crystal. A strongly bound one soon fills its sites, and then gains less. Another defect may carry more.", "easiest_direction_less_the_perfect_crystal_eV": {"r²SCAN": -0.01, "PBEsol": 0.07, "RPBE": 0.0}, "agreement": "In PBEsol that flux has a higher activation energy along the boundary. In r²SCAN and RPBE the difference is within 0.05 eV of zero. They span 0.08 eV, or 114% of the largest."}, "log10_rates": {"about": "The common logarithm of (kT/h) exp(−E/kT), per second, with that migration barrier as E. The prefactor is assumed, and entropies and correlation are left out, so it may be off by a few powers of ten. It's for a defect that is already there.", "at_100_C": {"easiest direction": {"r²SCAN": -1.7, "PBEsol": -2.2, "RPBE": 0.5, "spread": 2.7}, "perfect crystal": {"r²SCAN": 1.5, "PBEsol": 2.4, "RPBE": 4.0, "spread": 2.5}}, "at_400_C": {"easiest direction": {"r²SCAN": 5.1, "PBEsol": 4.8, "RPBE": 6.3, "spread": 1.5}, "perfect crystal": {"r²SCAN": 6.9, "PBEsol": 7.3, "RPBE": 8.2, "spread": 1.3}}}}, "structures": {"of": "the Cu vacancy, at the boundary, relaxed in r²SCAN", "cell_A": [[9.5995, 0.0, 0.0], [-2.3999, 9.4891, 0.0], [0.0, 0.0, 26.7024]], "boundary_at_z_A": 13.35, "symbols": "Al Al Al Al Al Al Al Al Al Al Al Al Al Al Al Al Cu Cu Cu Cu Cu Cu Cu Cu Cu Cu Cu Cu Al Al Al Al Al Al Al Al Al Al Al Al Al Al Al Al Al Al Al Al Al Al Al Al Al Al Al Al Al Al Al Al Al Al Al Al Al Al Al Al Al Al Al Al Al Al Al Al Al Al Al Al Al Al Al Al Al Al Al Al Al Al Al Al Al Al Al Al Al Al Al Al Al Al Al Al Al Al Al Al Al Al Al Al Al Al Al Al Al Al Al Al Al Al Al Al Cu Cu Cu Cu Cu Cu Cu Cu Cu Cu Cu Cu Cu Cu Cu Cu Cu Cu Cu Cu Cu Cu Cu Cu Cu Cu Cu Cu Cu Cu Cu Cu Cu Cu Cu Cu Cu Cu Cu Cu Cu Cu Cu", "lowest_form_A": [[4.8, 6.38, 0.0], [4.8, 3.39, 0.0], [2.4, 5.23, 0.0], [2.4, 8.3, 0.0], [4.8, 8.8, 1.51], [2.4, 2.55, 1.64], [2.4, 2.55, 25.06], [4.8, 8.8, 25.19], [9.6, 6.38, 0.0], [9.6, 3.39, 0.0], [7.2, 5.23, 0.0], [7.2, 8.3, 0.0], [9.6, 8.8, 1.51], [7.2, 2.55, 1.64], [7.2, 2.55, 25.06], [9.6, 8.8, 25.19], [1.2, 1.06, 0.0], [3.6, 1.06, 0.0], [5.97, 4.74, 1.99], [3.63, 4.74, 1.99], [3.63, 4.74, 24.72], [5.97, 4.74, 24.72], [6.0, 1.06, 0.0], [8.4, 1.06, 0.0], [10.77, 4.74, 1.99], [8.43, 4.74, 1.99], [8.43, 4.74, 24.72], [10.77, 4.74, 24.72], [4.8, 0.73, 2.25], [2.39, 6.95, 2.28], [4.79, 3.12, 3.53], [4.79, 6.3, 3.62], [2.39, 1.31, 4.09], [2.39, 4.5, 4.22], [2.37, 6.93, 5.39], [4.78, 0.59, 5.48], [4.77, 5.08, 6.01], [4.77, 8.28, 6.06], [2.36, 1.21, 7.32], [2.37, 4.41, 7.36], [2.36, 8.88, 7.9], [4.76, 2.56, 8.0], [4.72, 4.99, 9.19], [4.75, 8.16, 9.31], [2.34, 3.21, 9.77], [2.33, 6.28, 9.88], [4.72, 2.56, 11.06], [2.39, 8.73, 11.11], [4.72, 6.88, 11.73], [2.4, 0.67, 11.83], [2.39, 3.06, 13.46], [2.45, 6.14, 13.39], [4.8, 4.16, 13.34], [4.8, 1.19, 13.34], [2.39, 0.65, 14.87], [4.82, 6.94, 14.99], [2.4, 8.76, 15.59], [4.8, 2.54, 15.63], [2.41, 6.36, 16.85], [2.4, 3.18, 16.95], [4.8, 8.18, 17.42], [4.82, 4.99, 17.56], [4.81, 2.55, 18.72], [2.4, 8.89, 18.81], [2.41, 4.4, 19.34], [2.4, 1.19, 19.4], [4.81, 8.28, 20.64], [4.81, 5.08, 20.69], [4.81, 0.59, 21.23], [2.41, 6.93, 21.31], [2.41, 4.5, 22.48], [2.41, 1.31, 22.62], [4.8, 6.3, 23.08], [4.8, 3.12, 23.18], [2.4, 6.95, 24.43], [4.8, 0.73, 24.45], [9.6, 0.73, 2.25], [7.19, 6.95, 2.28], [9.59, 3.12, 3.53], [9.59, 6.3, 3.63], [7.18, 1.31, 4.08], [7.19, 4.5, 4.22], [7.17, 6.94, 5.39], [9.58, 0.6, 5.47], [9.57, 5.08, 6.02], [9.57, 8.29, 6.06], [7.16, 1.2, 7.31], [7.17, 4.41, 7.37], [7.15, 8.9, 7.9], [9.56, 2.56, 7.99], [9.55, 5.0, 9.18], [9.55, 8.17, 9.28], [7.15, 3.19, 9.74], [7.15, 6.37, 9.84], [9.56, 2.6, 11.08], [7.19, 8.75, 11.1], [9.63, 6.9, 11.71], [7.2, 0.72, 11.85], [7.35, 3.17, 13.32], [7.19, 6.1, 13.32], [9.79, 4.5, 13.15], [9.62, 1.16, 13.32], [7.21, 0.7, 14.85], [9.59, 6.93, 14.98], [7.19, 8.76, 15.58], [9.62, 2.53, 15.56], [7.22, 6.35, 16.84], [7.23, 3.19, 16.94], [9.6, 8.17, 17.42], [9.6, 4.99, 17.52], [9.61, 2.56, 18.71], [7.21, 8.89, 18.81], [7.21, 4.4, 19.33], [7.21, 1.2, 19.39], [9.61, 8.28, 20.64], [9.6, 5.08, 20.69], [9.61, 0.59, 21.23], [7.2, 6.93, 21.31], [7.21, 4.5, 22.48], [7.21, 1.31, 22.62], [9.6, 6.3, 23.08], [9.6, 3.12, 23.17], [7.2, 6.95, 24.42], [9.6, 0.73, 24.45], [5.98, 8.56, 3.8], [3.59, 8.56, 3.8], [1.18, 2.84, 5.75], [3.58, 2.83, 5.75], [3.56, 6.65, 7.64], [5.95, 6.65, 7.63], [3.56, 0.9, 9.57], [1.16, 0.96, 9.58], [3.38, 4.7, 11.46], [6.0, 8.42, 13.33], [3.6, 8.46, 13.35], [1.24, 4.73, 15.3], [3.6, 4.75, 15.35], [1.2, 0.92, 17.14], [3.6, 0.92, 17.14], [6.01, 6.65, 19.06], [3.61, 6.65, 19.08], [3.61, 2.83, 20.96], [1.21, 2.83, 20.96], [3.61, 8.56, 22.91], [6.0, 8.56, 22.91], [10.78, 8.56, 3.8], [8.39, 8.57, 3.8], [5.98, 2.83, 5.76], [8.37, 2.83, 5.74], [8.35, 6.67, 7.62], [10.76, 6.65, 7.64], [8.36, 0.92, 9.57], [5.97, 0.92, 9.58], [8.36, 4.76, 11.34], [5.98, 4.74, 11.37], [10.8, 8.43, 13.35], [8.39, 8.42, 13.34], [6.05, 4.74, 15.31], [8.4, 4.71, 15.22], [6.01, 0.93, 17.14], [8.4, 0.93, 17.13], [10.8, 6.64, 19.07], [8.41, 6.64, 19.07], [8.41, 2.83, 20.96], [6.01, 2.83, 20.96], [8.41, 8.56, 22.91], [10.8, 8.56, 22.91]], "top_of_the_easiest_route_A": [[4.8, 6.38, 0.0], [4.8, 3.39, 0.0], [2.4, 5.23, 0.0], [2.4, 8.3, 0.0], [4.8, 8.8, 1.51], [2.4, 2.55, 1.64], [2.4, 2.55, 25.06], [4.8, 8.8, 25.19], [9.6, 6.38, 0.0], [9.6, 3.39, 0.0], [7.2, 5.23, 0.0], [7.2, 8.3, 0.0], [9.6, 8.8, 1.51], [7.2, 2.55, 1.64], [7.2, 2.55, 25.06], [9.6, 8.8, 25.19], [1.2, 1.06, 0.0], [3.6, 1.06, 0.0], [5.97, 4.74, 1.99], [3.63, 4.74, 1.99], [3.63, 4.74, 24.72], [5.97, 4.74, 24.72], [6.0, 1.06, 0.0], [8.4, 1.06, 0.0], [10.77, 4.74, 1.99], [8.43, 4.74, 1.99], [8.43, 4.74, 24.72], [10.77, 4.74, 24.72], [4.8, 0.73, 2.25], [2.4, 6.95, 2.28], [4.8, 3.12, 3.52], [4.8, 6.3, 3.62], [2.4, 1.32, 4.08], [2.4, 4.5, 4.22], [2.4, 6.94, 5.38], [4.8, 0.6, 5.47], [4.8, 5.08, 6.01], [4.8, 8.3, 6.05], [2.38, 1.2, 7.31], [2.39, 4.42, 7.35], [2.39, 8.9, 7.89], [4.79, 2.56, 7.97], [4.79, 5.0, 9.13], [4.78, 8.18, 9.29], [2.39, 3.18, 9.7], [2.41, 6.42, 9.8], [4.77, 2.55, 11.09], [2.37, 8.76, 11.12], [4.79, 6.95, 11.74], [2.38, 0.66, 11.86], [2.4, 3.04, 13.71], [2.45, 6.18, 13.54], [4.78, 4.26, 13.36], [4.73, 1.2, 13.36], [2.39, 0.56, 14.94], [4.88, 6.87, 15.0], [2.36, 8.73, 15.62], [4.75, 2.52, 15.64], [2.39, 6.35, 16.83], [2.26, 3.14, 16.89], [4.78, 8.18, 17.41], [4.8, 4.98, 17.55], [4.7, 2.52, 18.75], [2.36, 8.87, 18.84], [2.39, 4.38, 19.31], [2.34, 1.16, 19.41], [4.79, 8.28, 20.64], [4.77, 5.08, 20.7], [4.79, 0.59, 21.25], [2.4, 6.92, 21.32], [2.39, 4.49, 22.48], [2.38, 1.3, 22.62], [4.8, 6.3, 23.08], [4.79, 3.12, 23.18], [2.4, 6.94, 24.43], [4.8, 0.72, 24.46], [9.6, 0.73, 2.25], [7.2, 6.95, 2.28], [9.6, 3.12, 3.53], [9.6, 6.3, 3.62], [7.2, 1.31, 4.09], [7.2, 4.5, 4.22], [7.19, 6.94, 5.39], [9.6, 0.6, 5.48], [9.59, 5.08, 6.01], [9.59, 8.29, 6.06], [7.18, 1.2, 7.3], [7.19, 4.41, 7.37], [7.19, 8.9, 7.9], [9.59, 2.55, 7.99], [9.57, 5.0, 9.14], [9.58, 8.2, 9.25], [7.2, 3.19, 9.77], [7.2, 6.38, 9.86], [9.52, 2.43, 11.13], [7.16, 8.79, 11.16], [9.49, 7.04, 11.7], [7.15, 0.64, 11.84], [7.19, 3.1, 13.07], [7.17, 6.1, 13.34], [1.23, 4.73, 11.59], [9.58, 1.18, 13.64], [7.09, 0.72, 14.87], [9.54, 6.86, 14.98], [7.12, 8.71, 15.66], [8.59, 3.65, 15.4], [7.23, 6.28, 16.85], [6.94, 3.14, 17.25], [9.56, 8.15, 17.42], [9.65, 5.03, 17.54], [9.56, 2.56, 18.68], [7.15, 8.89, 18.77], [7.2, 4.47, 19.47], [7.17, 1.18, 19.4], [9.6, 8.26, 20.66], [9.62, 5.07, 20.7], [9.59, 0.58, 21.21], [7.19, 6.93, 21.32], [7.2, 4.49, 22.49], [7.19, 1.3, 22.62], [9.6, 6.3, 23.08], [9.6, 3.12, 23.17], [7.2, 6.95, 24.43], [9.6, 0.73, 24.45], [6.0, 8.57, 3.79], [3.6, 8.57, 3.79], [1.2, 2.84, 5.74], [3.59, 2.84, 5.74], [3.6, 6.67, 7.6], [5.99, 6.67, 7.63], [3.58, 0.93, 9.56], [1.18, 0.94, 9.6], [3.56, 4.78, 11.34], [5.96, 8.47, 13.38], [3.57, 8.44, 13.38], [1.15, 4.74, 15.24], [3.58, 4.72, 15.37], [1.14, 0.89, 17.14], [3.53, 0.9, 17.18], [5.98, 6.66, 19.07], [3.59, 6.64, 19.08], [3.58, 2.82, 20.97], [1.18, 2.82, 20.95], [3.6, 8.56, 22.91], [5.99, 8.56, 22.91], [10.79, 8.57, 3.79], [8.4, 8.57, 3.8], [6.0, 2.84, 5.74], [8.39, 2.83, 5.74], [8.38, 6.66, 7.63], [10.79, 6.66, 7.62], [8.36, 0.91, 9.56], [5.98, 0.93, 9.56], [8.41, 4.76, 11.44], [6.02, 4.76, 11.36], [10.77, 8.42, 13.36], [8.35, 8.4, 13.41], [6.21, 4.64, 15.31], [9.63, 3.56, 13.3], [5.94, 0.86, 17.16], [8.35, 1.04, 17.04], [10.8, 6.64, 19.08], [8.4, 6.64, 19.07], [8.39, 2.81, 20.96], [5.98, 2.82, 20.98], [8.4, 8.56, 22.9], [10.79, 8.56, 22.92]]}, "run_times": ["search for forms and paths on the learned potential PET-MAD (167 atoms): 12,135 s on 16 vCPUs (AMD EPYC).", "r²SCAN relaxations of forms, paths and saddles in the DFT code, 43 runs (95 to 167 atoms): 101 to 1,770 s each on 8 vCPUs (AMD EPYC, Intel Xeon).", "search for forms and paths on the learned potential PET-MAD, 9 runs (95 to 167 atoms): 2 to 1,316 s each on 8 vCPUs (AMD EPYC, Intel Xeon).", "r²SCAN single point, with a search for lower electronic states, in the DFT code, 27 runs (167 to 168 atoms): 28 to 38 s each on one H100.", "PBEsol stresses of the perfect crystal, for its lattice, in the DFT code (6 atoms): 51 s on 16 vCPUs (AMD EPYC).", "PBEsol single point, with a search for lower electronic states, in the DFT code, 7 runs (167 to 168 atoms): 17 to 22 s each on one H100.", "RPBE stresses of the perfect crystal, for its lattice, in the DFT code (6 atoms): 49 s on 16 vCPUs (AMD EPYC).", "RPBE single point, with a search for lower electronic states, in the DFT code, 7 runs (167 to 168 atoms): 18 to 25 s each on one H100.", "r²SCAN single point, with a search for lower electronic states, in the DFT code, 8 runs (95 to 96 atoms): 247 to 474 s each on 8 vCPUs (AMD EPYC, Intel Xeon).", "PBEsol single point, with a search for lower electronic states, in the DFT code, 3 runs (95 to 96 atoms): 120 to 180 s each on 8 vCPUs (AMD EPYC).", "RPBE single point, with a search for lower electronic states, in the DFT code, 3 runs (95 to 96 atoms): 129 to 175 s each on 8 vCPUs (AMD EPYC)."]}